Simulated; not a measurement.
{"formula": "Tl5Mg3Br12", "space_group": "P-62m", "property": "orbital make-up of the electronic states", "method": {"name": "r²SCAN+rVV10, with Löwdin's projections of the states", "program": "our DFT code", "known_error": "In our tests on 61 crystals, our DFT code and VASP agreed within 0.05 eV on a centre and 1 point on a share nine times in ten, but another choice of orbitals often changes a share by 10 to 60% of itself, and typically moves a centre by 0.1 eV, or by 0.3 for an early metal's d and 0.7 for a metal's p."}, "notes": ["Our DFT code projects the states on free atoms' orbitals, made orthogonal by Löwdin's method, and our own script averages over energy, so counts and shares are approximate.", "A shell's centre is the mean energy of the middle 80% of its filled states, over all its element's atoms, and its marks are the means around their 10% and 90% points. Its count includes its share of the bonds, so a formally empty shell has one too.", "Energies are from the Fermi level, and states are counted down to −17 eV. A shell may have gaps between its marks, so its centre is a mean and needn't be a level. Weight in a distant band can pull a mark far out, and the centre too.", "Densities of states are of both spins, and are converged to about 5%, except beside narrow peaks and in dips. Those at the Fermi level are averaged over about 0.1 eV, so beside a steep edge they take in its tail.", "The rest of the states lies in shells that aren't named, such as most elements' outer s, or in no orbital, as between the atoms. Most metals' empty p shells aren't projected on, so their neighbours' counts and shares take in part of that weight.", "These states are calculated without spin–orbit coupling, which would split Br 4p and Tl 6p."], "caution": "The crystal's structure or ground state is in some doubt; see the notes after the results.", "structure": {"cell": {"a": 13.136, "c": 3.989}, "sites": [["Tl", "2c", "1/3", "2/3", 0], ["Tl", "3f", 0.2815, 0, 0], ["Mg", "3g", 0.669, 0, 0.5], ["Br", "3f", 0.534, 0, 0], ["Br", "3f", 0.8113, 0, 0], ["Br", "6k", 0.2093, 0.4462, 0.5]], "relaxed_in": "r²SCAN+rVV10", "starting_structure": "a guess, made by putting other elements into a known structure and scaling its cell"}, "values": {"filled_shells": {"Tl 6s": {"electrons_per_atom": 1.9, "centre_eV": -3.49, "lower_mark_eV": -5.1, "upper_mark_eV": -0.2}, "Tl 6p": {"electrons_per_atom": 0.9, "centre_eV": null, "lower_mark_eV": null, "upper_mark_eV": -1.3}, "Br 4p": {"electrons_per_atom": 5.5, "centre_eV": -1.89, "lower_mark_eV": -3.6, "upper_mark_eV": -0.7}}, "states_at_the_fermi_level_per_eV_per_atom": 0.31, "mean_states_per_eV_per_atom_in_ranges_from_the_fermi_level": {"−1.5 to 0 eV": 1.02, "−0.3 to 0 eV": 0.64, "0 to 0.3 eV": 0.14, "0 to 1.5 eV": 0.034}, "shares_at_the_fermi_level_percent": {"Br 4p": 63, "Tl 6s": 34, "Tl 6p": 2, "the rest": 1}, "states_at_the_fermi_level_per_eV_per_atom_of_its_element": {"Tl 6s": 0.42, "Tl 6p": 0.02, "Br 4p": 0.33}}, "ground_state": {"method": "r²SCAN+rVV10", "program": "our DFT code", "energy_above_hull_meV_per_atom": 41, "magnetic_order": "none"}, "notes_on_the_results": {"notes": ["Part of Tl 6p lies far down, among the s bands, which pull its lower mark down to −14.3 eV, and can pull its centre too, which comes out at −4.83 eV, so neither is given as a value.", "Within 1.5 eV of the Fermi level the density of states, per eV and atom and averaged over about 0.1 eV, is highest (1.81) at −1.00 eV. It stays above half of that from −2.33 to −0.83 eV, which reaches beyond those 1.5 eV. Within 1.5 eV of the Fermi level it is lowest (0.000) at the upper end of that range.", "The remaining notes are on the crystal's structure and ground state.", "In our runs, under 1% of the halogen-rich crystals that began from a measured structure were metals without moments. So the real crystal may distort, split its valences or take moments, and have a gap, though HSE06 seldom opened one in such a metal's own structure."]}, "run_times": {"this_property": ["Our DFT code, r²SCAN+rVV10 single point with density of states (20 atoms, 81 k-points, 612-point k-mesh for the density of states): 80 s on 16 vCPUs (Intel Xeon)."]}}